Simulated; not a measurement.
{"material": "Cmcm Gd₃NbO₇(010) on P4₂/nmc ZrO₂(001)", "family": "junctions of semiconductors and insulators", "design": {"substrate": "ZrO2 P4_2/nmc", "film": "Gd3NbO7", "fit": 1}, "method": "One abrupt interface between two stoichiometric slabs in vacuum, at 0 K, with the film strained to the substrate. Indices are on the axes of each space group's standard setting. Each crystal was relaxed beforehand in r²SCAN+rVV10 in VASP. The learned potential PET-MAD ranked its faces and endings, and with D3 chose the arrangement, and but for magnetic metals and some other magnets set the film's thinning and inner displacements and each slab's far face, which DFT holds as they are. r²SCAN+rVV10 in our DFT code (PAW, 480 eV, dipole correction) relaxed up to 6 Å on each side of the interface, and the same atoms of each slab alone, for up to three pairs of endings. The values are those of the pair with the highest work of separation less the cost of its two cuts, which is the potential's less what the bare slabs gain in DFT. Band edges are those of the unstrained bulk crystals in HSE06, plus any spin–orbit shift from r²SCAN in VASP, lined up by the atoms' potentials in each slab's middle, and followed to the interface along any field there.", "check_against_measurements": {"summary": "The valence offsets were compared with published measurements on 103 pairs, whatever face was measured, and the conduction offsets on 40, many of them derived from measured gaps. They were 0.91 and 0.93 eV off (root mean square). Half of the valence offsets were within 0.38 eV, but 19 missed by over 1 eV, and the worst by 3.9 eV. Sorted afterwards, those with a face that is said to be made neutral by a partly filled plane, or with a warning of a field, did no better than predicting no change, and those with a gap of over 6 eV were about 1.2 eV off. The work and the dipole are unchecked. About a fifth of the library was added after this comparison: most of its magnets, ordered alloys and semimetals, every crystal of over 24 atoms, and those with Pr, Nd or a noble gas.", "properties": {"valence offset": {"bar": "missed, with a mean error in a change of 0.92 eV, against a bar of 0.35 and 1.76 for predicting no change", "least_change_taken_as_resolved": "0.95 eV"}, "conduction offset": {"bar": "missed, with a mean error in a change of 0.70 eV, against a bar of 0.35 and 1.42 for predicting no change", "least_change_taken_as_resolved": "0.95 eV"}}}, "known_limit": "Where our DFT code holds a lanthanide's 4f shell in the core, it uses pslibrary's PAW files with an added f projector. That projector was set by agreement with VASP, so a repeat in VASP isn't wholly independent.", "warnings": ["The 4f electrons of Gd are held in the core, as for a trivalent atom, by pslibrary's PAW files with an added f projector that was set by agreement with VASP.", "Nothing tests how far the two crystals would react in time, or whether this interface could be grown. Other faces, endings or oxygen contents can give very different values."], "caution": "Some of these results are doubtful; see the notes after them.", "substrate": {"formula": "ZrO2", "space_group": "P4_2/nmc", "lattice_lengths_A": [3.596, 3.596, 5.201], "face": "(001)", "cells_in_the_ending": 1, "outer_planes_before_relaxing": "O, Zr at 1.0 Å, O at 2.1 Å, O at 2.6 Å", "on_the_relaxed_bare_face": "each element's outermost atom lies at a depth of 0.0 Å for O and 0.9 Å for Zr", "hse06_gap_eV": 5.69, "r2scan_rvv10_gap_without_spin_orbit_coupling_eV": 4.58, "spin_orbit_coupling_included": true, "bare_ionisation_energy_eV": 8.89, "bare_electron_affinity_eV": 3.2}, "film": {"formula": "Gd3NbO7", "space_group": "Cmcm", "lattice_lengths_A": [7.429, 10.543, 7.512], "face": "(010)", "cells_in_the_ending": 1, "outer_planes_before_relaxing": "O, Gd₂ at 1.4 Å, O₅ at 2.5 Å (the cut goes through a plane of O₆, and leaves it partly filled, with O)", "on_the_relaxed_bare_face": "each element's outermost atom lies at a depth of 0.0 Å for O, 1.4 Å for Gd and 3.6 Å for Nb", "note": "The lattice lengths are the unstrained crystal's, and the bare levels the strained film's.", "hse06_gap_eV": 4.26, "r2scan_rvv10_gap_without_spin_orbit_coupling_eV": 3.24, "spin_orbit_coupling_included": true, "bare_ionisation_energy_eV": 6.78, "bare_electron_affinity_eV": 2.52}, "fit": "1 cell of Gd₃NbO₇(010) on 4 of ZrO₂(001), with [100] along [100], in 51.7 Å² and 172 atoms; the film is strained by −3.2% and −4.3% in the plane and +2.6% along its normal", "values": {"valence_offset_eV": 2.35, "conduction_offset_eV": 0.91, "work_of_separation_J_per_m2": 1.85, "shortest_distance_across_A": 2.1, "interface_dipole_eV": 0.23, "alignment": "staggered (type II), with the lower conduction edge in ZrO₂ and the higher valence edge in Gd₃NbO₇"}, "standard_errors": {}, "definitions": {"valence_offset_eV": "The film's valence edge less the substrate's.", "conduction_offset_eV": "The film's conduction edge less the substrate's.", "work_of_separation_J_per_m2": "The energy to part the interface into two relaxed slabs, with the film still strained.", "shortest_distance_across_A": "The shortest distance between an atom of the substrate and one of the film.", "interface_dipole_eV": "How far joining raises the film's levels against the substrate's, from where a common vacuum level puts them."}, "search": ["the learned potential PET-MAD, with D3's dispersion, relaxed 32 placings, and has a work of separation of 1.91 J/m² for this one", "ZrO₂ ends, before relaxing and in one cell of its face, in O, Zr at 1.0 Å, O at 2.1 Å, O at 2.6 Å", "Gd₃NbO₇ ends, before relaxing and in one cell of its face, in O, Gd₂ at 1.4 Å, O₅ at 2.5 Å (the cut goes through a plane of O₆, and leaves it partly filled, with O)", "the potential has no spin, and was given Y in place of Gd"], "other_endings": [], "bonding": "shortest distance across 2.10 Å (O–Zr, the film's atom first); contacts within 1.17 times their covalent radii and 0.7 Å of both atoms' shortest: O–Zr 3.9 per nm² at 2.10 Å, Gd–O 7.7 per nm² at 2.50–2.51 Å", "structure": {"cell_A": [[7.192, 0.0, 0.0], [0.0, 7.192, 0.0], [0.0, 0.0, 56.0]], "symbols": "O Zr O O Zr O O Zr O O Zr O O Zr O O Zr O O Zr O O Zr O O Zr O O Zr O O Zr O O Zr O O Zr O O Zr O O Zr O O Zr O O Zr O O Zr O O Zr O O Zr O O Zr O O Zr O O Zr O O Zr O O Zr O O Zr O O Zr O O Zr O O Gd Gd O O O O O O Gd Gd Nb Nb O O O O O O O Gd Gd Gd Gd O O O O O O O Gd Gd Nb Nb O O O O O O O Gd Gd Gd Gd O O O O O O O Gd Gd Nb Nb O O O O O O O Gd Gd Gd Gd O O O O O O O Gd Gd Nb Nb O O O O O O Gd Gd O", "substrate_atoms": 84, "positions_from_the_learned_potential_A": [[1.78, 0.01, 7.19], [1.78, 1.8, 8.14], [7.18, 1.81, 9.08], [1.78, 0.01, 9.81], [7.17, 0.0, 10.78], [7.19, 1.8, 11.78], [1.8, 0.0, 12.39], [1.8, 1.8, 13.4], [0.0, 1.8, 14.44], [1.8, 0.0, 14.96], [0.0, 0.0, 16.0], [0.0, 1.8, 17.04], [1.8, 0.0, 17.56], [1.8, 1.8, 18.6], [0.0, 1.79, 19.64], [1.81, 0.01, 20.2], [0.03, 0.0, 21.21], [7.1, 1.78, 22.23], [1.77, 0.0, 22.83], [1.76, 1.82, 23.74], [0.14, 1.98, 24.87], [1.78, 3.6, 7.19], [1.78, 5.4, 8.14], [7.18, 5.4, 9.08], [1.78, 3.6, 9.81], [7.17, 3.6, 10.78], [7.19, 5.4, 11.78], [1.8, 3.6, 12.39], [1.8, 5.39, 13.4], [0.0, 5.39, 14.44], [1.8, 3.6, 14.96], [0.0, 3.6, 16.0], [0.0, 5.39, 17.04], [1.8, 3.6, 17.56], [1.8, 5.39, 18.6], [7.19, 5.43, 19.64], [1.79, 3.61, 20.19], [7.16, 3.6, 21.2], [7.09, 5.42, 22.23], [1.76, 3.6, 22.77], [1.78, 5.38, 23.74], [0.15, 5.23, 24.87], [5.38, 0.01, 7.19], [5.38, 1.8, 8.14], [3.58, 1.81, 9.08], [5.38, 0.01, 9.81], [3.58, 0.0, 10.78], [3.59, 1.8, 11.78], [5.39, 0.0, 12.39], [5.39, 1.8, 13.4], [3.6, 1.8, 14.44], [5.39, 0.0, 14.96], [3.6, 0.0, 16.0], [3.6, 1.8, 17.04], [5.39, 0.0, 17.56], [5.39, 1.8, 18.6], [3.6, 1.81, 19.64], [5.39, 0.01, 20.31], [3.57, 0.0, 21.24], [3.64, 1.79, 22.23], [5.34, 0.0, 23.41], [5.35, 1.96, 23.94], [3.38, 1.99, 24.87], [5.38, 3.6, 7.19], [5.38, 5.4, 8.14], [3.58, 5.4, 9.08], [5.38, 3.6, 9.81], [3.58, 3.6, 10.78], [3.59, 5.4, 11.78], [5.39, 3.6, 12.39], [5.39, 5.39, 13.4], [3.6, 5.39, 14.44], [5.39, 3.6, 14.96], [3.6, 3.6, 16.0], [3.6, 5.39, 17.04], [5.39, 3.6, 17.56], [5.39, 5.39, 18.6], [3.6, 5.41, 19.64], [5.39, 3.61, 20.13], [3.62, 3.6, 21.18], [3.63, 5.41, 22.23], [5.37, 3.6, 22.71], [5.38, 5.24, 23.94], [3.39, 5.23, 24.87], [1.76, 0.01, 48.81], [3.35, 0.01, 47.48], [0.18, 0.01, 47.48], [5.36, 0.01, 46.64], [3.33, 2.01, 46.41], [3.33, 5.21, 46.42], [0.2, 2.01, 46.42], [0.2, 5.2, 46.42], [1.76, 0.01, 45.89], [5.36, 5.5, 45.1], [5.35, 1.71, 45.1], [1.77, 5.33, 45.26], [1.76, 1.89, 45.26], [1.77, 3.61, 44.36], [0.36, 1.57, 43.83], [0.36, 5.65, 43.83], [3.19, 1.57, 43.84], [3.18, 5.64, 43.84], [5.37, 3.61, 43.96], [5.36, 0.01, 43.75], [0.1, 3.61, 42.7], [3.44, 3.6, 42.7], [7.07, 0.01, 42.33], [3.65, 0.01, 42.33], [1.77, 3.6, 41.29], [1.77, 0.01, 41.21], [6.78, 2.07, 41.15], [6.81, 5.16, 41.13], [3.92, 2.05, 41.13], [3.95, 5.14, 41.15], [5.36, 0.01, 40.61], [1.77, 5.4, 39.82], [1.77, 1.81, 39.82], [5.36, 5.41, 39.82], [5.36, 1.81, 39.82], [5.36, 3.61, 39.03], [3.95, 1.54, 38.5], [3.92, 5.64, 38.51], [6.81, 1.57, 38.51], [6.78, 5.67, 38.49], [1.77, 3.6, 38.43], [1.77, 0.01, 38.35], [3.7, 3.61, 37.31], [7.03, 3.6, 37.31], [3.43, 0.0, 36.92], [0.1, 0.02, 36.92], [5.36, 3.6, 35.88], [5.36, 0.01, 35.81], [3.18, 2.07, 35.74], [3.22, 5.16, 35.72], [0.33, 2.05, 35.73], [0.36, 5.14, 35.74], [1.76, 0.01, 35.2], [5.36, 5.4, 34.41], [5.36, 1.81, 34.41], [1.77, 5.41, 34.41], [1.77, 1.81, 34.41], [1.77, 3.61, 33.62], [0.35, 1.54, 33.09], [0.32, 5.64, 33.1], [3.21, 1.57, 33.1], [3.18, 5.67, 33.08], [5.37, 3.6, 33.02], [5.36, 0.01, 32.95], [0.05, 3.6, 31.9], [3.49, 3.61, 31.9], [7.02, 0.0, 31.51], [3.71, 0.02, 31.51], [1.77, 3.6, 30.51], [1.77, 0.01, 30.31], [6.76, 2.05, 30.41], [6.77, 5.16, 30.41], [3.97, 2.05, 30.41], [3.96, 5.16, 30.41], [5.36, 0.01, 29.81], [1.77, 5.31, 29.15], [1.76, 1.9, 29.15], [5.36, 5.46, 28.93], [5.36, 1.75, 28.93], [5.36, 3.6, 28.18], [3.79, 1.6, 27.85], [3.79, 5.61, 27.84], [6.94, 1.6, 27.85], [6.94, 5.61, 27.84], [1.77, 3.61, 27.66], [3.66, 3.61, 26.66], [7.07, 3.6, 26.66], [5.36, 3.6, 25.27]], "relaxed_positions_A": [[1.78, 0.01, 7.19], [1.78, 1.8, 8.14], [7.18, 1.81, 9.08], [1.78, 0.01, 9.81], [7.17, 0.0, 10.78], [7.19, 1.8, 11.78], [1.8, 0.0, 12.39], [1.8, 1.8, 13.4], [0.0, 1.8, 14.44], [1.8, 0.0, 14.96], [0.0, 0.0, 16.0], [0.0, 1.8, 17.04], [1.8, 0.0, 17.56], [1.8, 1.8, 18.6], [-0.0, 1.78, 19.62], [1.81, 0.01, 20.19], [0.03, 0.0, 21.22], [7.11, 1.78, 22.21], [1.78, 0.0, 22.82], [1.76, 1.82, 23.75], [0.13, 1.96, 24.85], [1.78, 3.6, 7.19], [1.78, 5.4, 8.14], [7.18, 5.4, 9.08], [1.78, 3.6, 9.81], [7.17, 3.6, 10.78], [7.19, 5.4, 11.78], [1.8, 3.6, 12.39], [1.8, 5.39, 13.4], [0.0, 5.39, 14.44], [1.8, 3.6, 14.96], [0.0, 3.6, 16.0], [0.0, 5.39, 17.04], [1.8, 3.6, 17.56], [1.8, 5.39, 18.6], [7.19, 5.42, 19.62], [1.79, 3.6, 20.17], [7.16, 3.6, 21.2], [7.1, 5.41, 22.21], [1.76, 3.6, 22.76], [1.77, 5.38, 23.75], [0.14, 5.24, 24.85], [5.38, 0.01, 7.19], [5.38, 1.8, 8.14], [3.58, 1.81, 9.08], [5.38, 0.01, 9.81], [3.58, 0.0, 10.78], [3.59, 1.8, 11.78], [5.39, 0.0, 12.39], [5.39, 1.8, 13.4], [3.6, 1.8, 14.44], [5.39, 0.0, 14.96], [3.6, 0.0, 16.0], [3.6, 1.8, 17.04], [5.39, 0.0, 17.56], [5.39, 1.8, 18.6], [3.6, 1.8, 19.62], [5.39, 0.01, 20.29], [3.58, 0.0, 21.24], [3.63, 1.8, 22.22], [5.33, 0.0, 23.35], [5.36, 1.96, 23.93], [3.39, 1.97, 24.85], [5.38, 3.6, 7.19], [5.38, 5.4, 8.14], [3.58, 5.4, 9.08], [5.38, 3.6, 9.81], [3.58, 3.6, 10.78], [3.59, 5.4, 11.78], [5.39, 3.6, 12.39], [5.39, 5.39, 13.4], [3.6, 5.39, 14.44], [5.39, 3.6, 14.96], [3.6, 3.6, 16.0], [3.6, 5.39, 17.04], [5.39, 3.6, 17.56], [5.39, 5.39, 18.6], [3.6, 5.4, 19.62], [5.4, 3.6, 20.12], [3.62, 3.6, 21.18], [3.63, 5.4, 22.21], [5.37, 3.6, 22.68], [5.37, 5.24, 23.92], [3.4, 5.24, 24.85], [1.76, 0.01, 48.94], [3.35, 0.01, 47.61], [0.18, 0.01, 47.61], [5.36, 0.01, 46.78], [3.32, 2.0, 46.55], [3.33, 5.2, 46.56], [0.2, 2.01, 46.55], [0.2, 5.2, 46.55], [1.76, 0.01, 46.03], [5.36, 5.5, 45.24], [5.35, 1.71, 45.24], [1.77, 5.32, 45.4], [1.76, 1.89, 45.4], [1.77, 3.6, 44.5], [0.36, 1.57, 43.97], [0.36, 5.64, 43.97], [3.19, 1.57, 43.97], [3.18, 5.64, 43.97], [5.36, 3.6, 44.09], [5.36, 0.01, 43.88], [0.1, 3.61, 42.83], [3.43, 3.6, 42.84], [7.07, 0.01, 42.46], [3.65, 0.01, 42.47], [1.77, 3.6, 41.43], [1.77, 0.01, 41.35], [6.78, 2.07, 41.29], [6.81, 5.16, 41.27], [3.92, 2.05, 41.27], [3.95, 5.13, 41.29], [5.36, 0.01, 40.75], [1.77, 5.4, 39.96], [1.77, 1.8, 39.96], [5.36, 5.41, 39.96], [5.36, 1.81, 39.96], [5.36, 3.61, 39.17], [3.95, 1.54, 38.63], [3.92, 5.64, 38.65], [6.81, 1.57, 38.65], [6.78, 5.66, 38.63], [1.77, 3.6, 38.57], [1.77, 0.01, 38.49], [3.7, 3.61, 37.45], [7.03, 3.6, 37.45], [3.43, 0.0, 37.06], [0.1, 0.01, 37.06], [5.36, 3.6, 36.02], [5.36, 0.01, 35.94], [3.18, 2.07, 35.88], [3.21, 5.16, 35.86], [0.33, 2.05, 35.86], [0.36, 5.13, 35.88], [1.76, 0.01, 35.34], [5.36, 5.4, 34.55], [5.36, 1.8, 34.55], [1.77, 5.41, 34.55], [1.77, 1.81, 34.55], [1.76, 3.61, 33.76], [0.35, 1.54, 33.22], [0.32, 5.64, 33.24], [3.21, 1.57, 33.24], [3.18, 5.66, 33.22], [5.36, 3.6, 33.16], [5.36, 0.01, 33.08], [0.06, 3.6, 32.04], [3.47, 3.61, 32.04], [7.02, -0.0, 31.63], [3.71, 0.02, 31.63], [1.77, 3.6, 30.58], [1.77, 0.01, 30.42], [6.76, 2.05, 30.48], [6.76, 5.14, 30.48], [3.97, 2.06, 30.48], [3.97, 5.15, 30.48], [5.36, 0.01, 29.88], [1.77, 5.32, 29.22], [1.76, 1.89, 29.22], [5.36, 5.45, 29.03], [5.36, 1.76, 29.03], [5.36, 3.6, 28.25], [3.8, 1.6, 27.9], [3.8, 5.6, 27.9], [6.93, 1.6, 27.9], [6.93, 5.6, 27.9], [1.77, 3.6, 27.71], [3.67, 3.6, 26.72], [7.06, 3.6, 26.72], [5.36, 3.6, 25.24]], "largest_force_eV_per_A": 0.058}, "notes_on_the_results": {"warnings": ["In the slab of Gd₃NbO₇, the elements' potentials have shifted from the bulk's by amounts that differ by 0.40 eV, and their mean places its edges.", "Gd₃NbO₇'s bare levels, and so the dipole, are those of its partly filled plane, and may be far from a real surface's. So may the line-up, where the crystals hardly bond."]}, "run_times": ["structure search with the learned potential PET-MAD and D3 (172 atoms): 418 s on 16 vCPUs (AMD EPYC).", "r²SCAN+rVV10 potentials and edges of a bulk crystal in our DFT code (6 atoms): 4 s on 16 vCPUs (AMD EPYC).", "HSE06 band edges of a bulk crystal in our DFT code (6 atoms): 6 s on 16 vCPUs (AMD EPYC).", "r²SCAN+rVV10 potentials and edges of a bulk crystal in our DFT code (22 atoms): 8 s on 16 vCPUs (AMD EPYC).", "HSE06 band edges of a bulk crystal in our DFT code (22 atoms): 48 s on 60 vCPUs (AMD EPYC).", "r²SCAN+rVV10 relaxation of a slab in our DFT code, 2 runs (88 to 172 atoms): 108 to 2,496 s each on 16 vCPUs (AMD EPYC, Intel Xeon).", "r²SCAN+rVV10 single point of a slab in our DFT code, 2 runs (88 to 172 atoms): 306 to 2,832 s each on 16 vCPUs (Intel Xeon).", "r²SCAN+rVV10 relaxation of a slab in our DFT code (84 atoms): 26 s on 16 vCPUs (AMD EPYC).", "r²SCAN+rVV10 single point of a slab in our DFT code (84 atoms): 34 s on 16 vCPUs (AMD EPYC)."]}